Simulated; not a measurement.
{"material": "Pnnm RuSb₂(110) on P-4m2 CdZnTe₂(100) [zincblende (110)]", "family": "junctions of semiconductors and insulators", "design": {"substrate": "CdZnTe2", "film": "RuSb2", "fit": 1}, "method": "One abrupt interface between two stoichiometric slabs in vacuum, at 0 K, with the film strained to the substrate. Indices are on the axes of each space group's standard setting. Each crystal was relaxed beforehand in r²SCAN+rVV10 in VASP. The learned potential PET-MAD ranked its faces and endings, and with D3 chose the arrangement, and but for magnetic metals and some other magnets set the film's thinning and inner displacements and each slab's far face, which DFT holds as they are. r²SCAN+rVV10 in our DFT code (PAW, 480 eV, dipole correction) relaxed up to 6 Å on each side of the interface, and the same atoms of each slab alone, for up to three pairs of endings. The values are those of the pair with the highest work of separation less the cost of its two cuts, which is the potential's less what the bare slabs gain in DFT. Band edges are those of the unstrained bulk crystals in HSE06, plus any spin–orbit shift from r²SCAN in VASP, lined up by the atoms' potentials in each slab's middle, and followed to the interface along any field there.", "check_against_measurements": {"summary": "The valence offsets were compared with published measurements on 103 pairs, whatever face was measured, and the conduction offsets on 40, many of them derived from measured gaps. They were 0.91 and 0.93 eV off (root mean square). Half of the valence offsets were within 0.38 eV, but 19 missed by over 1 eV, and the worst by 3.9 eV. Sorted afterwards, those with a face that is said to be made neutral by a partly filled plane, or with a warning of a field, did no better than predicting no change, and those with a gap of over 6 eV were about 1.2 eV off. The work and the dipole are unchecked. About a fifth of the library was added after this comparison: most of its magnets, ordered alloys and semimetals, every crystal of over 24 atoms, and those with Pr, Nd or a noble gas.", "properties": {"valence offset": {"bar": "missed, with a mean error in a change of 0.92 eV, against a bar of 0.35 and 1.76 for predicting no change", "least_change_taken_as_resolved": "0.95 eV"}, "conduction offset": {"bar": "missed, with a mean error in a change of 0.70 eV, against a bar of 0.35 and 1.42 for predicting no change", "least_change_taken_as_resolved": "0.95 eV"}}}, "warnings": ["Under this face, CdZnTe₂'s ordered cell has planes with unlike shares of Cd and Zn, where a random alloy's are alike. So its bare levels and the values belong to this ordering and ending, and needn't be the alloy's.", "CdZnTe₂ is a small ordered cell, which stands for a crystal whose mixed atoms are usually disordered. Its gap and band edges may differ from a random one's by a few tenths of an eV.", "Nothing tests how far the two crystals would react in time, or whether this interface could be grown. Other faces, endings or oxygen contents can give very different values."], "caution": "Some of these results are doubtful; see the notes after them.", "substrate": {"formula": "CdZnTe2", "space_group": "P-4m2", "lattice_lengths_A": [4.431, 4.431, 6.381], "face": "(100)", "cells_in_the_ending": 1, "outer_planes_before_relaxing": "CdTe, ZnTe at 2.2 Å", "on_the_relaxed_bare_face": "each element's outermost atom lies at a depth of 0.0 Å for Te, 0.7 Å for Cd and 2.3 Å for Zn", "hse06_gap_eV": 1.53, "r2scan_rvv10_gap_without_spin_orbit_coupling_eV": 1.36, "spin_orbit_coupling_included": true, "bare_ionisation_energy_eV": 5.32, "bare_electron_affinity_eV": 3.79}, "film": {"formula": "RuSb2", "space_group": "Pnnm", "lattice_lengths_A": [5.96, 6.696, 3.201], "face": "(110)", "cells_in_the_ending": 1, "outer_planes_before_relaxing": "Sb, Sb at 1.3 Å, Ru₂ at 2.0 Å, Sb at 2.8 Å", "on_the_relaxed_bare_face": "each element's outermost atom lies at a depth of 0.0 Å for Sb and 1.6 Å for Ru", "note": "The lattice lengths are the unstrained crystal's, and the bare levels the strained film's.", "hse06_gap_eV": 0.52, "r2scan_rvv10_gap_without_spin_orbit_coupling_eV": 0.17, "spin_orbit_coupling_included": true, "bare_ionisation_energy_eV": 4.92, "bare_electron_affinity_eV": 4.4}, "fit": "2 cells of RuSb₂(110) on 2 of CdZnTe₂(100), with [001] along [001], in 56.5 Å² and 100 atoms; the film is strained by −0.3% and −1.1% in the plane and +0.4% along its normal", "values": {"valence_offset_eV": -0.0, "conduction_offset_eV": -1.01, "work_of_separation_J_per_m2": 0.5, "shortest_distance_across_A": 2.93, "interface_dipole_eV": -0.4, "alignment": "between types I and II, as the two valence edges are nearly level"}, "standard_errors": {}, "definitions": {"valence_offset_eV": "The film's valence edge less the substrate's.", "conduction_offset_eV": "The film's conduction edge less the substrate's.", "work_of_separation_J_per_m2": "The energy to part the interface into two relaxed slabs, with the film still strained.", "shortest_distance_across_A": "The shortest distance between an atom of the substrate and one of the film.", "interface_dipole_eV": "How far joining raises the film's levels against the substrate's, from where a common vacuum level puts them."}, "search": ["the learned potential PET-MAD, with D3's dispersion, relaxed 32 placings of 2 pairs of endings, and has a work of separation of 0.50 J/m² for this one", "CdZnTe₂ ends, before relaxing and in one cell of its face, in CdTe, ZnTe at 2.2 Å", "RuSb₂ ends, before relaxing and in one cell of its face, in Sb, Sb at 1.3 Å, Ru₂ at 2.0 Å, Sb at 2.8 Å", "CdZnTe₂'s indices are on its ordered cell's axes, and its (100) is the (110) face of its parent zincblende"], "other_endings": ["in the same DFT with CdZnTe₂ ending in ZnTe, CdTe at 2.2 Å, which ranks 0.06 J/m² behind: valence offset +0.23 eV, conduction offset −0.77 eV, dipole −0.27 eV and work of separation 0.44 J/m², with a bare ionisation energy of 5.42 eV for CdZnTe₂ and Sb–Zn nearest across (its joined cell's furthest atom, of Sb, moved 1.19 Å; less sure, for next to no gap in the joined cell and states deep in a bare slab's gap)"], "bonding": "shortest distance across 2.93 Å (Sb–Cd, the film's atom first); contacts within 1.17 times their covalent radii and 0.7 Å of both atoms' shortest: Sb–Cd 3.5 per nm² at 2.93–2.94 Å, Sb–Te 1.8 per nm² at 2.95 Å", "structure": {"cell_A": [[0.0, 6.381, 0.0], [-8.861, 0.0, 0.0], [0.0, 0.0, 57.6]], "symbols": "Zn Te Cd Te Zn Te Cd Te Zn Te Cd Te Zn Te Cd Te Zn Te Cd Te Zn Te Cd Te Zn Te Cd Te Zn Te Cd Te Zn Te Cd Te Zn Te Cd Te Sb Sb Ru Ru Sb Sb Sb Sb Ru Ru Sb Sb Sb Sb Ru Ru Sb Sb Sb Sb Ru Ru Sb Sb Sb Sb Ru Ru Sb Sb Sb Sb Ru Ru Sb Sb Sb Sb Ru Ru Sb Sb Sb Sb Ru Ru Sb Sb Sb Sb Ru Ru Sb Sb Sb Sb Ru Ru Sb Sb", "substrate_atoms": 40, "positions_from_the_learned_potential_A": [[-2.22, 2.78, 7.79], [-4.43, 1.64, 7.0], [-4.43, 0.09, 9.35], [-2.22, 4.72, 9.52], [-2.22, 3.19, 11.67], [-4.43, 1.73, 11.67], [-4.43, 0.0, 13.89], [-2.22, 4.65, 13.89], [-2.22, 3.19, 16.1], [-4.43, 1.73, 16.1], [-4.43, 0.0, 18.32], [-2.22, 4.65, 18.32], [-2.22, 3.19, 20.53], [-4.43, 1.73, 20.53], [-4.44, 0.04, 22.76], [-2.22, 4.67, 22.71], [-2.15, 3.15, 24.87], [-4.47, 1.84, 24.95], [-4.47, 6.09, 26.7], [-2.0, 4.71, 26.96], [-6.65, 2.78, 7.79], [-0.0, 1.64, 7.0], [-8.86, 0.09, 9.35], [-6.65, 4.72, 9.52], [-6.65, 3.19, 11.67], [0.0, 1.73, 11.67], [0.0, 0.0, 13.89], [-6.65, 4.65, 13.89], [-6.65, 3.19, 16.1], [0.0, 1.73, 16.1], [0.0, 0.0, 18.32], [-6.65, 4.65, 18.32], [-6.65, 3.19, 20.53], [0.0, 1.73, 20.53], [-8.85, 6.37, 22.74], [-6.64, 4.66, 22.73], [-6.76, 3.28, 24.99], [-8.85, 1.65, 25.01], [-8.67, 0.31, 27.51], [-6.76, 4.58, 27.25], [-3.31, 3.52, 50.6], [-7.32, 5.12, 49.68], [-0.42, 3.52, 48.91], [-4.8, 5.12, 48.99], [-2.31, 5.12, 48.06], [-5.37, 3.52, 46.93], [-8.2, 3.52, 46.53], [-2.41, 5.12, 45.25], [-4.35, 3.52, 44.46], [-8.78, 5.11, 44.46], [-6.3, 5.11, 43.66], [-0.47, 3.54, 42.4], [-3.29, 3.5, 42.04], [-6.33, 5.12, 40.78], [-8.27, 3.52, 39.99], [-3.84, 5.11, 39.99], [-1.35, 5.11, 39.19], [-4.38, 3.54, 37.93], [-7.21, 3.5, 37.57], [-1.38, 5.12, 36.31], [-3.33, 3.52, 35.51], [-7.76, 5.11, 35.51], [-5.27, 5.11, 34.72], [-8.35, 3.5, 33.45], [-2.31, 3.5, 33.07], [-5.4, 5.04, 31.9], [-7.36, 3.48, 31.06], [-2.89, 5.12, 31.05], [-0.38, 5.13, 30.42], [-3.66, 3.53, 29.08], [-3.31, 0.33, 50.6], [-7.32, 1.93, 49.68], [-0.42, 0.33, 48.91], [-4.8, 1.92, 48.99], [-2.31, 1.93, 48.06], [-5.37, 0.33, 46.93], [-8.2, 0.33, 46.53], [-2.41, 1.93, 45.25], [-4.35, 0.33, 44.46], [-8.78, 1.92, 44.46], [-6.3, 1.92, 43.66], [-0.47, 0.35, 42.4], [-3.29, 0.31, 42.04], [-6.33, 1.93, 40.78], [-8.27, 0.33, 39.99], [-3.84, 1.92, 39.99], [-1.35, 1.92, 39.19], [-4.38, 0.35, 37.93], [-7.21, 0.31, 37.57], [-1.38, 1.93, 36.31], [-3.33, 0.33, 35.51], [-7.76, 1.92, 35.51], [-5.27, 1.92, 34.72], [-8.31, 0.34, 33.44], [-2.29, 0.35, 33.08], [-5.35, 1.99, 31.9], [-7.2, 0.34, 31.07], [-2.85, 1.92, 30.99], [-0.35, 1.85, 30.0], [-4.44, 0.35, 29.53]], "relaxed_positions_A": [[-2.22, 2.78, 7.79], [-4.43, 1.64, 7.0], [-4.43, 0.09, 9.35], [-2.22, 4.72, 9.52], [-2.22, 3.19, 11.67], [-4.43, 1.73, 11.67], [-4.43, 0.0, 13.89], [-2.22, 4.65, 13.89], [-2.22, 3.19, 16.1], [-4.43, 1.73, 16.1], [-4.43, 0.0, 18.32], [-2.22, 4.65, 18.32], [-2.22, 3.19, 20.53], [-4.43, 1.73, 20.53], [-4.42, 0.08, 22.8], [-2.23, 4.69, 22.7], [-2.14, 3.19, 24.88], [-4.45, 1.85, 25.0], [-4.48, 6.05, 26.7], [-1.95, 4.78, 26.98], [-6.65, 2.78, 7.79], [-0.0, 1.64, 7.0], [-8.86, 0.09, 9.35], [-6.65, 4.72, 9.52], [-6.65, 3.19, 11.67], [0.0, 1.73, 11.67], [0.0, 0.0, 13.89], [-6.65, 4.65, 13.89], [-6.65, 3.19, 16.1], [0.0, 1.73, 16.1], [0.0, 0.0, 18.32], [-6.65, 4.65, 18.32], [-6.65, 3.19, 20.53], [0.0, 1.73, 20.53], [-8.85, 6.37, 22.75], [-6.62, 4.69, 22.72], [-6.75, 3.32, 24.96], [-8.84, 1.69, 24.98], [-8.59, 0.44, 27.53], [-6.79, 4.6, 27.24], [-3.33, 3.47, 50.64], [-7.35, 5.07, 49.72], [-0.45, 3.48, 48.95], [-4.83, 5.07, 49.03], [-2.34, 5.07, 48.1], [-5.4, 3.47, 46.97], [-8.23, 3.47, 46.57], [-2.44, 5.08, 45.29], [-4.38, 3.47, 44.5], [-8.81, 5.07, 44.5], [-6.32, 5.06, 43.7], [-0.5, 3.49, 42.45], [-3.32, 3.46, 42.08], [-6.35, 5.08, 40.82], [-8.3, 3.47, 40.03], [-3.87, 5.07, 40.03], [-1.38, 5.06, 39.23], [-4.41, 3.49, 37.97], [-7.24, 3.46, 37.61], [-1.41, 5.08, 36.35], [-3.35, 3.47, 35.56], [-7.78, 5.07, 35.56], [-5.3, 5.06, 34.76], [-8.38, 3.46, 33.5], [-2.35, 3.46, 33.1], [-5.4, 5.0, 31.92], [-7.38, 3.45, 31.13], [-2.91, 5.06, 31.07], [-0.41, 5.11, 30.46], [-3.6, 3.47, 29.05], [-3.33, 0.28, 50.64], [-7.35, 1.88, 49.72], [-0.45, 0.29, 48.95], [-4.83, 1.88, 49.03], [-2.34, 1.88, 48.1], [-5.4, 0.28, 46.97], [-8.23, 0.28, 46.57], [-2.44, 1.89, 45.29], [-4.38, 0.28, 44.5], [-8.81, 1.88, 44.5], [-6.32, 1.87, 43.7], [-0.5, 0.3, 42.45], [-3.32, 0.27, 42.08], [-6.35, 1.89, 40.82], [-8.3, 0.28, 40.03], [-3.87, 1.88, 40.03], [-1.38, 1.87, 39.23], [-4.41, 0.3, 37.97], [-7.24, 0.27, 37.61], [-1.41, 1.89, 36.35], [-3.35, 0.28, 35.56], [-7.78, 1.88, 35.56], [-5.3, 1.87, 34.76], [-8.34, 0.28, 33.49], [-2.33, 0.3, 33.12], [-5.38, 1.94, 31.94], [-7.23, 0.27, 31.13], [-2.86, 1.9, 31.04], [-0.35, 1.83, 30.03], [-4.46, 0.33, 29.57]], "largest_force_eV_per_A": 0.052}, "notes_on_the_results": {"warnings": ["Alone, the slab of RuSb₂ has states deep in its gap, as a face that isn't fully reconstructed does. Its bare levels, the dipole and the work may therefore be far from a real surface's, and so may the line-up where the crystals hardly bond.", "The joined cell has next to no gap in r²SCAN, so the offsets depend on how the states there are filled.", "The joined cell has rearranged, moving an atom of Sb in RuSb₂ by 1.2 Å, and another search could end elsewhere."]}, "run_times": ["structure search with the learned potential PET-MAD and D3 (100 atoms): 138 s on 16 vCPUs (AMD EPYC).", "r²SCAN+rVV10 potentials and edges of a bulk crystal in our DFT code, 2 runs (4 to 6 atoms): 5 s each on 16 vCPUs (AMD EPYC).", "HSE06 band edges of a bulk crystal in our DFT code, 2 runs (4 to 6 atoms): 8 to 38 s each on 16 vCPUs (AMD EPYC, Intel Xeon).", "r²SCAN+rVV10 relaxation of a slab in our DFT code, 5 runs (40 to 100 atoms): 36 to 413 s each on 16 vCPUs (AMD EPYC, Intel Xeon).", "r²SCAN+rVV10 single point of a slab in our DFT code, 5 runs (40 to 100 atoms): 48 to 298 s each on 16 vCPUs (AMD EPYC, Intel Xeon)."]}